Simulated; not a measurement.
{"material": "P6₃/mmc MoS₂(0001) on P3₁21 GeO₂(10-10)", "family": "junctions of semiconductors and insulators", "design": {"substrate": "GeO2 P3_121", "film": "MoS2", "fit": 1}, "method": "One abrupt interface between two stoichiometric slabs in vacuum, at 0 K, with the film strained to the substrate. Indices are on the axes of each space group's standard setting. Each crystal was relaxed beforehand in r²SCAN+rVV10 in VASP. The learned potential PET-MAD ranked its faces and endings, and with D3 chose the arrangement, and but for magnetic metals and some other magnets set the film's thinning and inner displacements and each slab's far face, which DFT holds as they are. r²SCAN+rVV10 in our DFT code (PAW, 480 eV, dipole correction) relaxed up to 6 Å on each side of the interface, and the same atoms of each slab alone, for up to three pairs of endings. The values are those of the pair whose joined cell has the lowest energy in that DFT, once their unlike far faces are allowed for. The joined cells have the same atoms, and what one far face costs more than another is taken from single points of the same method, on slabs as wide as one repeat of the ending, which have those far faces, as the potential relaxed them, under the same top. Band edges are those of the unstrained bulk crystals in HSE06, plus any spin–orbit shift, lined up by the atoms' potentials in each slab's middle, and followed to the interface along any field there. The spin–orbit shifts of GeO₂ and MoS₂ are from r²SCAN in VASP.", "check_against_measurements": {"summary": "The valence offsets were compared with published measurements on 103 pairs, whatever face was measured, and the conduction offsets on 40, many of them derived from measured gaps. They were 0.91 and 0.93 eV off (root mean square). Half of the valence offsets were within 0.38 eV, but 19 missed by over 1 eV, and the worst by 3.9 eV. Sorted afterwards, those with a face that is said to be made neutral by a partly filled plane, or with a warning of a field, did no better than predicting no change, and those with a gap of over 6 eV were about 1.2 eV off. The work and the dipole are unchecked. About a fifth of the library was added after this comparison: most of its magnets, ordered alloys and semimetals, every crystal of over 24 atoms, and those with Pr, Nd or a noble gas.", "properties": {"valence offset": {"bar": "missed, with a mean error in a change of 0.92 eV, against a bar of 0.35 and 1.76 for predicting no change", "least_change_taken_as_resolved": "0.95 eV"}, "conduction offset": {"bar": "missed, with a mean error in a change of 0.70 eV, against a bar of 0.35 and 1.42 for predicting no change", "least_change_taken_as_resolved": "0.95 eV"}}}, "warnings": ["Nothing tests how far the two crystals would react in time, or whether this interface could be grown. Other faces, endings or oxygen contents can give very different values."], "caution": "Some of these results are doubtful; see the notes after them.", "substrate": {"formula": "GeO2", "space_group": "P3_121", "lattice_lengths_A": [4.927, 4.927, 5.651], "face": "(10-10)", "cells_in_the_ending": 1, "outer_planes_before_relaxing": "O, Ge at 0.4 Å, O at 0.7 Å, O at 1.7 Å", "on_the_relaxed_bare_face": "each element's outermost atom lies at a depth of 0.0 Å for O and 0.9 Å for Ge", "hse06_gap_eV": 5.43, "r2scan_rvv10_gap_without_spin_orbit_coupling_eV": 4.14, "spin_orbit_coupling_included": true, "bare_ionisation_energy_eV": 9.72, "bare_electron_affinity_eV": 4.29}, "film": {"formula": "MoS2", "space_group": "P6_3/mmc", "lattice_lengths_A": [3.175, 3.175, 12.402], "face": "(0001)", "cells_in_the_ending": 1, "outer_planes_before_relaxing": "S, Mo at 1.6 Å", "on_the_relaxed_bare_face": "each element's outermost atom lies at a depth of 0.0 Å for S and 1.5 Å for Mo", "note": "The lattice lengths are the unstrained crystal's, and the bare levels the strained film's.", "hse06_gap_eV": 1.45, "r2scan_rvv10_gap_without_spin_orbit_coupling_eV": 1.01, "spin_orbit_coupling_included": true, "bare_ionisation_energy_eV": 5.88, "bare_electron_affinity_eV": 4.44}, "fit": "6 cells of MoS₂(0001) on 2 of GeO₂(10-10), with [1-100] along [0001], in 55.7 Å² and 162 atoms; the film is strained by +3.5% and +2.8% in the plane and −1.2% along its normal", "values": {"valence_offset_eV": 3.79, "conduction_offset_eV": -0.19, "work_of_separation_J_per_m2": 0.25, "shortest_distance_across_A": 3.13, "interface_dipole_eV": -0.05, "alignment": "straddling (type I), with the lower conduction edge in MoS₂ and the higher valence edge in MoS₂"}, "standard_errors": {}, "definitions": {"valence_offset_eV": "The film's valence edge less the substrate's.", "conduction_offset_eV": "The film's conduction edge less the substrate's.", "work_of_separation_J_per_m2": "The energy to part the interface into two relaxed slabs, with the film still strained.", "shortest_distance_across_A": "The shortest distance between an atom of the substrate and one of the film.", "interface_dipole_eV": "How far joining raises the film's levels against the substrate's, from where a common vacuum level puts them."}, "search": ["the learned potential PET-MAD, with D3's dispersion, relaxed 32 placings of 2 pairs of endings, and has a work of separation of 0.38 J/m² for this one", "GeO₂ ends, before relaxing and in one cell of its face, in O, Ge at 0.4 Å, O at 0.7 Å, O at 1.7 Å", "MoS₂ ends, before relaxing and in one cell of its face, in S, Mo at 1.6 Å"], "other_endings": null, "bonding": "shortest distance across 3.13 Å (S–O, the film's atom first); contacts within 1.17 times their covalent radii and 0.7 Å of both atoms' shortest: none", "structure": {"cell_A": [[0.0, 5.651, 0.0], [-9.855, 0.0, 0.0], [0.0, 0.0, 57.6]], "symbols": "O O Ge Ge O O O Ge O O O Ge Ge O O O Ge O O O Ge Ge O O O Ge O O O Ge Ge O O O Ge O O O Ge Ge O O O Ge O O O Ge Ge O O O Ge O O O Ge Ge O O O Ge O O O Ge Ge O O O Ge O O O Ge Ge O O O Ge O O O Ge Ge O O O Ge O S Mo S S Mo S S Mo S S Mo S S Mo S S Mo S S Mo S S Mo S S Mo S S Mo S S Mo S S Mo S S Mo S S Mo S S Mo S S Mo S S Mo S S Mo S S Mo S S Mo S S Mo S S Mo S S Mo S S Mo S", "substrate_atoms": 90, "positions_from_the_learned_potential_A": [[-3.64, 1.76, 6.87], [-3.05, 4.44, 7.28], [-1.57, 4.08, 8.02], [-3.81, 0.38, 7.76], [-0.53, 5.41, 8.13], [-1.14, 2.59, 8.71], [-3.1, 0.46, 9.43], [-2.22, 1.86, 9.93], [-3.2, 3.27, 10.29], [-1.17, 1.38, 11.24], [-0.55, 4.26, 11.59], [-3.83, 3.77, 11.84], [-1.36, 0.0, 12.29], [-3.02, 5.16, 12.53], [-3.63, 2.37, 12.88], [-0.74, 0.49, 13.85], [-4.66, 1.88, 14.2], [-0.74, 3.28, 14.55], [-3.63, 1.4, 15.52], [-3.02, 4.26, 15.87], [-1.36, 3.77, 16.1], [-3.83, 0.0, 16.56], [-0.56, 5.16, 16.79], [-1.17, 2.37, 17.14], [-3.2, 0.49, 18.11], [-2.2, 1.88, 18.46], [-3.2, 3.28, 18.82], [-1.17, 1.4, 19.78], [-0.56, 4.26, 20.14], [-3.83, 3.77, 20.37], [-1.36, 0.0, 20.83], [-3.02, 5.16, 21.06], [-3.63, 2.37, 21.41], [-0.75, 0.52, 22.38], [-4.73, 1.94, 22.7], [-0.84, 3.36, 22.87], [-3.92, 1.58, 24.19], [-3.15, 4.46, 24.22], [-1.52, 3.85, 24.38], [-4.01, 4.82, 25.72], [-0.72, 5.09, 25.31], [-1.57, 2.41, 25.42], [-3.39, 0.5, 26.66], [-3.23, 1.97, 25.74], [-3.92, 3.32, 26.64], [-8.57, 1.76, 6.87], [-7.98, 4.44, 7.28], [-6.49, 4.08, 8.02], [-8.73, 0.38, 7.76], [-5.45, 5.41, 8.13], [-6.06, 2.59, 8.71], [-8.03, 0.46, 9.43], [-7.14, 1.86, 9.93], [-8.13, 3.27, 10.29], [-6.1, 1.38, 11.24], [-5.48, 4.26, 11.59], [-8.76, 3.77, 11.84], [-6.29, 0.0, 12.29], [-7.95, 5.16, 12.53], [-8.56, 2.37, 12.88], [-5.66, 0.49, 13.85], [-9.59, 1.88, 14.2], [-5.66, 3.28, 14.55], [-8.56, 1.4, 15.52], [-7.95, 4.26, 15.87], [-6.29, 3.77, 16.1], [-8.75, 0.0, 16.56], [-5.49, 5.16, 16.79], [-6.1, 2.37, 17.14], [-8.13, 0.49, 18.11], [-7.13, 1.88, 18.46], [-8.13, 3.28, 18.82], [-6.1, 1.4, 19.78], [-5.49, 4.26, 20.14], [-8.75, 3.77, 20.37], [-6.29, 0.0, 20.83], [-7.95, 5.16, 21.06], [-8.56, 2.37, 21.41], [-5.68, 0.51, 22.38], [-9.66, 1.94, 22.7], [-5.77, 3.36, 22.85], [-8.84, 1.56, 24.19], [-8.09, 4.44, 24.22], [-6.45, 3.85, 24.36], [-8.92, 4.79, 25.74], [-5.66, 5.1, 25.28], [-6.48, 2.41, 25.4], [-8.29, 0.48, 26.66], [-8.14, 1.95, 25.73], [-8.83, 3.28, 26.65], [-5.51, 2.89, 50.73], [-3.87, 3.82, 49.2], [-5.51, 2.89, 47.67], [-3.87, 3.82, 44.63], [-5.51, 2.88, 43.1], [-3.87, 3.82, 41.57], [-5.5, 2.9, 38.51], [-3.86, 3.84, 36.98], [-5.5, 2.9, 35.45], [-5.52, 4.78, 32.46], [-7.16, 3.84, 30.94], [-5.52, 4.78, 29.41], [-8.79, 2.89, 50.73], [-7.15, 3.82, 49.2], [-8.79, 2.89, 47.67], [-7.15, 3.82, 44.63], [-8.79, 2.88, 43.1], [-7.15, 3.82, 41.57], [-8.79, 2.9, 38.51], [-7.15, 3.84, 36.98], [-8.79, 2.9, 35.45], [-8.8, 4.78, 32.47], [-0.59, 3.83, 30.94], [-8.81, 4.78, 29.42], [-7.15, 0.06, 50.73], [-5.51, 1.0, 49.2], [-7.15, 0.06, 47.67], [-5.51, 1.0, 44.63], [-7.15, 0.06, 43.1], [-5.51, 1.0, 41.57], [-7.15, 0.08, 38.51], [-5.5, 1.02, 36.98], [-7.15, 0.08, 35.45], [-7.16, 1.95, 32.46], [-8.81, 1.01, 30.94], [-7.16, 1.95, 29.41], [-2.22, 2.89, 50.73], [-0.58, 3.82, 49.2], [-2.22, 2.89, 47.67], [-0.58, 3.82, 44.63], [-2.22, 2.88, 43.1], [-0.58, 3.82, 41.57], [-2.22, 2.9, 38.51], [-0.58, 3.84, 36.98], [-2.22, 2.9, 35.45], [-2.23, 4.78, 32.47], [-3.88, 3.83, 30.94], [-2.23, 4.77, 29.41], [-0.58, 0.06, 50.73], [-8.79, 1.0, 49.2], [-0.58, 0.06, 47.67], [-8.79, 1.0, 44.63], [-0.58, 0.06, 43.1], [-8.79, 1.0, 41.57], [-0.58, 0.08, 38.51], [-8.79, 1.02, 36.98], [-0.58, 0.08, 35.45], [-0.59, 1.95, 32.47], [-2.23, 1.01, 30.94], [-0.6, 1.95, 29.41], [-3.87, 0.06, 50.73], [-2.22, 1.0, 49.2], [-3.87, 0.06, 47.67], [-2.22, 1.0, 44.63], [-3.87, 0.06, 43.1], [-2.22, 1.0, 41.57], [-3.86, 0.08, 38.51], [-2.22, 1.02, 36.98], [-3.86, 0.08, 35.45], [-3.88, 1.95, 32.47], [-5.52, 1.01, 30.94], [-3.88, 1.95, 29.43]], "relaxed_positions_A": [[-3.64, 1.76, 6.87], [-3.05, 4.44, 7.28], [-1.57, 4.08, 8.02], [-3.81, 0.38, 7.76], [-0.53, 5.41, 8.13], [-1.14, 2.59, 8.71], [-3.1, 0.46, 9.43], [-2.22, 1.86, 9.93], [-3.2, 3.27, 10.29], [-1.17, 1.38, 11.24], [-0.55, 4.26, 11.59], [-3.83, 3.77, 11.84], [-1.36, 0.0, 12.29], [-3.02, 5.16, 12.53], [-3.63, 2.37, 12.88], [-0.74, 0.49, 13.85], [-4.66, 1.88, 14.2], [-0.74, 3.28, 14.55], [-3.63, 1.4, 15.52], [-3.02, 4.26, 15.87], [-1.36, 3.77, 16.1], [-3.83, 0.0, 16.56], [-0.56, 5.16, 16.79], [-1.17, 2.37, 17.14], [-3.2, 0.49, 18.11], [-2.2, 1.88, 18.46], [-3.2, 3.28, 18.82], [-1.17, 1.4, 19.78], [-0.56, 4.26, 20.14], [-3.83, 3.77, 20.37], [-1.36, 0.0, 20.83], [-3.02, 5.16, 21.06], [-3.63, 2.37, 21.41], [-0.75, 0.52, 22.38], [-4.73, 1.94, 22.7], [-0.84, 3.36, 22.86], [-3.9, 1.57, 24.17], [-3.16, 4.46, 24.19], [-1.53, 3.86, 24.37], [-4.02, 4.82, 25.7], [-0.73, 5.1, 25.28], [-1.57, 2.41, 25.39], [-3.39, 0.5, 26.64], [-3.23, 1.98, 25.74], [-3.93, 3.32, 26.61], [-8.57, 1.76, 6.87], [-7.98, 4.44, 7.28], [-6.49, 4.08, 8.02], [-8.73, 0.38, 7.76], [-5.45, 5.41, 8.13], [-6.06, 2.59, 8.71], [-8.03, 0.46, 9.43], [-7.14, 1.86, 9.93], [-8.13, 3.27, 10.29], [-6.1, 1.38, 11.24], [-5.48, 4.26, 11.59], [-8.76, 3.77, 11.84], [-6.29, 0.0, 12.29], [-7.95, 5.16, 12.53], [-8.56, 2.37, 12.88], [-5.66, 0.49, 13.85], [-9.59, 1.88, 14.2], [-5.66, 3.28, 14.55], [-8.56, 1.4, 15.52], [-7.95, 4.26, 15.87], [-6.29, 3.77, 16.1], [-8.75, 0.0, 16.56], [-5.49, 5.16, 16.79], [-6.1, 2.37, 17.14], [-8.13, 0.49, 18.11], [-7.13, 1.88, 18.46], [-8.13, 3.28, 18.82], [-6.1, 1.4, 19.78], [-5.49, 4.26, 20.14], [-8.75, 3.77, 20.37], [-6.29, 0.0, 20.83], [-7.95, 5.16, 21.06], [-8.56, 2.37, 21.41], [-5.68, 0.52, 22.38], [-9.66, 1.94, 22.71], [-5.78, 3.36, 22.84], [-8.83, 1.55, 24.17], [-8.1, 4.44, 24.2], [-6.46, 3.85, 24.35], [-8.93, 4.79, 25.73], [-5.66, 5.12, 25.24], [-6.48, 2.41, 25.38], [-8.28, 0.47, 26.64], [-8.13, 1.95, 25.73], [-8.84, 3.28, 26.62], [-5.52, 2.86, 50.81], [-3.88, 3.8, 49.28], [-5.52, 2.86, 47.75], [-3.88, 3.8, 44.71], [-5.52, 2.86, 43.18], [-3.88, 3.8, 41.65], [-5.52, 2.88, 38.59], [-3.88, 3.82, 37.06], [-5.52, 2.88, 35.53], [-5.52, 4.77, 32.45], [-7.16, 3.83, 30.93], [-5.52, 4.77, 29.4], [-8.81, 2.86, 50.81], [-7.17, 3.8, 49.28], [-8.81, 2.86, 47.75], [-7.17, 3.8, 44.71], [-8.81, 2.86, 43.18], [-7.17, 3.8, 41.65], [-8.8, 2.88, 38.59], [-7.16, 3.82, 37.06], [-8.8, 2.88, 35.53], [-8.8, 4.77, 32.46], [-0.6, 3.82, 30.94], [-8.82, 4.77, 29.42], [-7.17, 0.03, 50.81], [-5.52, 0.97, 49.28], [-7.17, 0.03, 47.75], [-5.52, 0.97, 44.71], [-7.17, 0.03, 43.18], [-5.52, 0.97, 41.65], [-7.16, 0.05, 38.59], [-5.52, 0.99, 37.06], [-7.16, 0.05, 35.53], [-7.16, 1.95, 32.45], [-8.81, 1.01, 30.93], [-7.16, 1.95, 29.4], [-2.24, 2.86, 50.81], [-0.6, 3.8, 49.28], [-2.24, 2.86, 47.75], [-0.6, 3.8, 44.71], [-2.24, 2.86, 43.18], [-0.6, 3.8, 41.65], [-2.23, 2.88, 38.59], [-0.59, 3.82, 37.06], [-2.23, 2.88, 35.53], [-2.24, 4.77, 32.46], [-3.88, 3.83, 30.93], [-2.23, 4.76, 29.41], [-0.6, 0.03, 50.81], [-8.81, 0.97, 49.28], [-0.6, 0.03, 47.75], [-8.81, 0.97, 44.71], [-0.6, 0.03, 43.18], [-8.81, 0.97, 41.65], [-0.59, 0.05, 38.59], [-8.8, 0.99, 37.06], [-0.59, 0.05, 35.53], [-0.59, 1.94, 32.46], [-2.23, 1.0, 30.94], [-0.6, 1.94, 29.4], [-3.88, 0.03, 50.81], [-2.24, 0.97, 49.28], [-3.88, 0.03, 47.75], [-2.24, 0.97, 44.71], [-3.88, 0.03, 43.18], [-2.24, 0.97, 41.65], [-3.88, 0.05, 38.59], [-2.23, 0.99, 37.06], [-3.88, 0.05, 35.53], [-3.88, 1.94, 32.46], [-5.52, 1.0, 30.93], [-3.87, 1.94, 29.42]], "largest_force_eV_per_A": 0.017}, "notes_on_the_results": {"warnings": ["Alone, the slab of GeO₂ has states deep in its gap, as a face that isn't fully reconstructed does. Its bare levels, the dipole and the work may therefore be far from a real surface's, and so may the line-up where the crystals hardly bond.", "The joined cell has rearranged, moving an atom of Ge in GeO₂ by 1.6 Å and an atom of S in MoS₂ by 1.9 Å, and another search could end elsewhere.", "Alone, the slab of GeO₂ has rearranged, moving an atom of Ge by 1.6 Å, much as in the joined cell. Its bare levels are that slab's, and the work is measured against it.", "The comparison with measurements ranked the pairs of endings by their works of separation less the learned potential's costs of cutting their faces, and wasn't repeated with this ranking."], "why_null": "Values of other_endings that aren't known to be sound are left out."}, "run_times": ["structure search with the learned potential PET-MAD and D3 (162 atoms): 537 s on 16 vCPUs (Intel Xeon).", "r²SCAN+rVV10 potentials and edges of a bulk crystal in our DFT code, 2 runs (6 to 9 atoms): 4 to 5 s each on 16 vCPUs (AMD EPYC, Intel Xeon).", "HSE06 band edges of a bulk crystal in our DFT code, 2 runs (6 to 9 atoms): 6 to 9 s each on 16 vCPUs (AMD EPYC).", "r²SCAN+rVV10 relaxation of a slab in our DFT code, 5 runs (72 to 162 atoms): 46 to 478 s each on 16 vCPUs (AMD EPYC).", "r²SCAN+rVV10 single point of a slab in our DFT code, 5 runs (72 to 162 atoms): 37 to 280 s each on 16 vCPUs (AMD EPYC, Intel Xeon).", "r²SCAN+rVV10 single points of two or three slabs that differ in their far faces, for the ranking, in our DFT code (45 to 54 atoms): 182 s on 16 vCPUs (Intel Xeon).", "HSE06 band edges of GeO₂, at listed points and over the zone, in our DFT code (9 atoms): 12 s on 16 vCPUs (Intel Xeon).", "HSE06 band edges of MoS₂, at listed points and over the zone, in our DFT code (6 atoms): 10 s on 16 vCPUs (AMD EPYC)."]}